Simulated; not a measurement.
{"formula": "LaMg4Ag", "space_group": "P-62m", "property": "orbital make-up of the electronic states", "method": {"name": "r²SCAN, with Löwdin's projections of the states", "program": "our DFT code", "known_error": "In our tests on 61 crystals, our DFT code and VASP agreed within 0.05 eV on a centre and 1 point on a share nine times in ten, but another choice of orbitals often changes a share by 10 to 60% of itself, and typically moves a centre by 0.1 eV, or by 0.3 for an early metal's d and 0.7 for a metal's p."}, "notes": ["Our DFT code projects the states on free atoms' orbitals, made orthogonal by Löwdin's method, and our own script averages over energy, so counts and shares are approximate.", "A shell's centre is the mean energy of the middle 80% of its filled states, over all its element's atoms, and its marks are the means around their 10% and 90% points. Its count includes its share of the bonds, so a formally empty shell has one too.", "Energies are from the Fermi level, and states are counted down to −12 eV, or −17 for La 5d. A shell may have gaps between its marks, so its centre is a mean and needn't be a level. Weight in a distant band can pull a mark far out, and the centre too.", "Densities of states are of both spins, and are converged to about 5%, except beside narrow peaks and in dips. Those at the Fermi level are averaged over about 0.1 eV, so beside a steep edge they take in its tail.", "The d shell of La is wide enough to take in part of the neighbours' states, so its weight in the filled states and at the Fermi level can be too high.", "The f shell of La is empty in the free atom, so its count is mixed in from other states, and its weight in the filled states and at the Fermi level depends much on the projection."], "caution": "Some of these results are doubtful; see the notes after them.", "values": {"filled_shells": {"La 5d": {"electrons_per_atom": 3.1, "centre_eV": -1.17, "lower_mark_eV": -3.8, "upper_mark_eV": -0.1}, "La 4f": {"electrons_per_atom": 0.1, "centre_eV": -1.02, "lower_mark_eV": -4.3, "upper_mark_eV": -0.1}, "Ag 4d": {"electrons_per_atom": 9.8, "centre_eV": -5.23, "lower_mark_eV": -5.5, "upper_mark_eV": -4.9}}, "states_at_the_fermi_level_per_eV_per_atom": 0.62, "mean_states_per_eV_per_atom_in_ranges_from_the_fermi_level": {"−1.5 to 0 eV": 0.56, "−0.3 to 0 eV": 0.86, "0 to 0.3 eV": 0.52, "0 to 1.5 eV": 0.48}, "shares_at_the_fermi_level_percent": {"La 5d": 49, "La 4f": 3, "Ag 4d": 1, "the rest": 47}, "states_at_the_fermi_level_per_eV_per_atom_of_its_element": {"La 5d": 1.82, "La 4f": 0.11, "Ag 4d": 0.039}}, "structure": {"cell": {"a": 10.4, "c": 4.693}, "sites": [["La", "3f", 0.4014, 0, 0], ["Mg", "3f", 0.7402, 0, 0], ["Mg", "3g", 0.1669, 0, 0.5], ["Mg", "6k", 0.1792, 0.7009, 0.5], ["Ag", "1a", 0, 0, 0], ["Ag", "2c", "1/3", "2/3", 0]], "relaxed_in": "r²SCAN", "starting_structure": "a guess, made by putting other elements into another crystal's structure, and relaxing or resizing it with learned potentials"}, "ground_state": {"method": "r²SCAN", "program": "our DFT code", "energy_above_hull_meV_per_atom": 0, "magnetic_order": "none"}, "notes_on_the_results": {"notes": ["Within 1.5 eV of the Fermi level the density of states, per eV and atom and averaged over about 0.1 eV, is highest (0.95) at −0.20 eV. It stays above half of that from −0.68 to +0.23 eV. Within 1.5 eV of the Fermi level it is lowest (0.30) at +0.40 eV.", "The rest of the states lies in shells that aren't named, such as most elements' outer s, or in no orbital, as between the atoms. At the Fermi level it is so large that the named shells are a poor description. Most metals' empty p shells aren't projected on, so their neighbours' counts and shares take in part of that weight."]}, "run_times": {"this_property": ["Our DFT code, r²SCAN single point with density of states (18 atoms, 128 k-points, 896-point k-mesh for the density of states): 63 s on 16 vCPUs (AMD EPYC)."]}}